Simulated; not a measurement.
{"material": "Pm-3m RbMnF₃(111) on Pmn2₁ Cu₂CdSiS₄(110)", "family": "junctions of semiconductors and insulators", "design": {"substrate": "Cu2CdSiS4", "film": "RbMnF3", "fit": 1}, "method": "One abrupt interface between two stoichiometric slabs in vacuum, at 0 K, with the film strained to the substrate. Indices are on the axes of each space group's standard setting. Each crystal was relaxed beforehand in r²SCAN+rVV10 in VASP. The learned potential PET-MAD ranked its faces and endings, and with D3 chose the arrangement, and but for magnetic metals and some other magnets set the film's thinning and inner displacements and each slab's far face, which DFT holds as they are. r²SCAN+rVV10 in our DFT code (PAW, 480 eV, dipole correction) relaxed up to 6 Å on each side of the interface, and the same atoms of each slab alone, for up to three pairs of endings. The values are those of the pair with the highest work of separation less the cost of its two cuts, which is the potential's less what the bare slabs gain in DFT. Band edges are those of the unstrained bulk crystals in HSE06, plus any spin–orbit shift from r²SCAN in VASP, lined up by the atoms' potentials in each slab's middle, and followed to the interface along any field there.", "check_against_measurements": {"summary": "The valence offsets were compared with published measurements on 103 pairs, whatever face was measured, and the conduction offsets on 40, many of them derived from measured gaps. They were 0.91 and 0.93 eV off (root mean square). Half of the valence offsets were within 0.38 eV, but 19 missed by over 1 eV, and the worst by 3.9 eV. Sorted afterwards, those with a face that is said to be made neutral by a partly filled plane, or with a warning of a field, did no better than predicting no change, and those with a gap of over 6 eV were about 1.2 eV off. The work and the dipole are unchecked. About a fifth of the library was added after this comparison: most of its magnets, ordered alloys and semimetals, every crystal of over 24 atoms, and those with Pr, Nd or a noble gas.", "properties": {"valence offset": {"bar": "missed, with a mean error in a change of 0.92 eV, against a bar of 0.35 and 1.76 for predicting no change", "least_change_taken_as_resolved": "0.95 eV"}, "conduction offset": {"bar": "missed, with a mean error in a change of 0.70 eV, against a bar of 0.35 and 1.42 for predicting no change", "least_change_taken_as_resolved": "0.95 eV"}}}, "known_limit": "Our DFT code often warns that a k-mesh, which is shifted off Γ, lacks the crystal's symmetry. For 107 bulk crystals with that warning, the HSE06 gaps were within 0.1 eV of VASP's. Its effect on the slabs is untested.", "warnings": ["HSE06 can miss a magnet's gap by over 1 eV. It makes those of iron(III)'s and chromium(III)'s oxides too wide, and those of manganese(II)'s compounds too narrow.", "Nothing tests how far the two crystals would react in time, or whether this interface could be grown. Other faces, endings or oxygen contents can give very different values."], "caution": "Some of these results are doubtful; see the notes after them.", "substrate": {"formula": "Cu2CdSiS4", "space_group": "Pmn2_1", "lattice_lengths_A": [7.579, 6.415, 6.223], "face": "(110)", "cells_in_the_ending": 1, "outer_planes_before_relaxing": "CdS, CuS at 0.4 Å, CuS at 1.2 Å, SiS at 1.7 Å", "on_the_relaxed_bare_face": "each element's outermost atom lies at a depth of 0.0 Å for S, 0.6 Å for Cd, 0.9 Å for Cu and 1.6 Å for Si", "hse06_gap_eV": 2.36, "r2scan_rvv10_gap_without_spin_orbit_coupling_eV": 1.44, "spin_orbit_coupling_included": true, "bare_ionisation_energy_eV": 5.71, "bare_electron_affinity_eV": 3.36}, "film": {"formula": "RbMnF3", "space_group": "Pm-3m", "lattice_lengths_A": [4.2, 4.2, 4.2], "face": "(111)", "cells_in_the_ending": 2, "outer_planes_before_relaxing": "F₂, Mn₂ at 1.2 Å, Rb₂F₆ at 2.4 Å", "on_the_relaxed_bare_face": "each element's outermost atom lies at a depth of 0.0 Å for F, 1.1 Å for Mn and 2.1 Å for Rb", "space_group_note": "The group is that without the spins. The cell was relaxed in a magnetic order of lower symmetry.", "note": "The lattice lengths are the unstrained crystal's, and the bare levels the strained film's.", "hse06_gap_eV": 5.49, "r2scan_rvv10_gap_without_spin_orbit_coupling_eV": 3.63, "spin_orbit_coupling_included": false, "bare_ionisation_energy_eV": 7.5, "bare_electron_affinity_eV": 2.02}, "fit": "2 cells of RbMnF₃(111) on 1 of Cu₂CdSiS₄(110), with [1-10] along [001], in 61.8 Å² and 160 atoms; the film is strained by +4.8% and −3.5% in the plane and −0.1% along its normal", "values": {"valence_offset_eV": -1.64, "conduction_offset_eV": 1.49, "work_of_separation_J_per_m2": 0.43, "shortest_distance_across_A": 2.25, "interface_dipole_eV": 0.15, "alignment": "straddling (type I), with the lower conduction edge in Cu₂CdSiS₄ and the higher valence edge in Cu₂CdSiS₄"}, "standard_errors": {"work_of_separation_J_per_m2": 0.01, "valence_offset_eV": 0.24, "conduction_offset_eV": 0.24, "interface_dipole_eV": 0.58, "shortest_distance_across_A": 0.01}, "definitions": {"valence_offset_eV": "The film's valence edge less the substrate's.", "conduction_offset_eV": "The film's conduction edge less the substrate's.", "work_of_separation_J_per_m2": "The energy to part the interface into two relaxed slabs, with the film still strained.", "shortest_distance_across_A": "The shortest distance between an atom of the substrate and one of the film.", "interface_dipole_eV": "How far joining raises the film's levels against the substrate's, from where a common vacuum level puts them.", "standard_errors": "Rough allowances for tied endings, a field in a slab, charge in r²SCAN's bands or a semimetal's gap on the k-mesh. They aren't statistical, and leave out the method's own error."}, "search": ["the learned potential PET-MAD, with D3's dispersion, relaxed 32 placings of 2 pairs of endings, and has a work of separation of 0.44 J/m² for this one", "Cu₂CdSiS₄ ends, before relaxing and in one cell of its face, in CdS, CuS at 0.4 Å, CuS at 1.2 Å, SiS at 1.7 Å", "RbMnF₃(111) is made neutral by a partly filled outer plane, and ends, before relaxing and in 2 cells of its face, in F₂, Mn₂ at 1.2 Å, Rb₂F₆ at 2.4 Å", "the potential has no spin, and was given Zn in place of Mn"], "other_endings": ["in the same DFT with RbMnF₃ ending in Rb₂F₄, Mn₂ at 1.2 Å, Rb₂F₆ at 2.4 Å, which ranks 0.06 J/m² behind: valence offset −1.16 eV, conduction offset +1.97 eV, dipole −1.00 eV and work of separation 0.41 J/m², with a bare ionisation energy of 5.87 eV for RbMnF₃ and F–Cd nearest across (its joined cell's furthest atom, of F, moved 2.61 Å; less sure, for a rearranged joined cell)", "another pair of endings ties with the first, in this ranking or in the potential's alone, so its values could have come first"], "bonding": "shortest distance across 2.25 Å (F–Cd, the film's atom first); contacts within 1.17 times their covalent radii and 0.7 Å of both atoms' shortest: F–Cd 1.6 per nm² at 2.25 Å, Mn–Cu 1.6 per nm² at 2.90 Å", "magnetism": ["bulk RbMnF₃ is antiferromagnetic, with 4.6 µB on Mn, which came lowest from 4 collinear starts in VASP's r²SCAN before it was relaxed, by 14 meV for each magnetic atom; longer and non-collinear orders weren't tried, and the real crystal's may differ", "in our DFT code's spheres, which differ from VASP's, its magnetic atoms nearest the interface have 3.8 to 3.9 µB on Mn, against 3.8 µB on Mn at the bare face; inside the slab they have 4.1 to 4.2 µB on Mn", "RbMnF₃'s cells are counted as magnetic ones, and its slab's moments needn't cancel", "RbMnF₃'s edges leave out spin–orbit coupling", "with spins started as in the bulk, the joined cell has 0.0 µB, and its parts 0.0"], "moments_of_the_structures_atoms_bohr_magnetons": [0.0, 0.0, -0.0, -0.0, -0.0, -0.0, -0.0, -0.0, -0.0, 0.0, -0.0, -0.0, 0.0, -0.0, 0.0, -0.0, 0.0, -0.0, -0.0, -0.0, -0.0, 0.0, -0.0, 0.0, -0.0, 0.0, -0.0, -0.0, -0.0, 0.0, -0.0, 0.0, -0.0, -0.0, -0.0, -0.0, -0.0, 0.0, -0.0, -0.0, -0.0, 0.0, -0.0, 0.0, -0.0, -0.0, -0.0, -0.0, -0.0, -0.0, -0.0, -0.0, -0.0, -0.0, -0.0, -0.0, -0.0, -0.0, -0.0, -0.0, -0.0, -0.0, 0.0, -0.0, -0.0, -0.0, -0.0, -0.0, -0.0, -0.0, -0.0, -0.0, -0.0, -0.01, -0.01, -0.0, -0.0, -0.02, -0.01, -0.0, 0.06, 0.06, 0.0, 0.06, 0.06, 0.0, 3.89, 3.89, 0.0, 0.0, 0.0, 0.01, 0.0, 0.0, 0.0, 0.01, -4.0, -4.0, 0.0, 0.0, -0.0, 0.0, 0.0, 0.0, -0.0, 0.0, 4.11, 4.11, -0.0, -0.0, -0.0, -0.0, -0.0, -0.0, -0.0, -0.0, -4.15, -4.15, 0.0, 0.0, 0.0, 0.0, -0.0, -0.0, -0.0, 0.0, 4.15, 4.15, 0.0, -0.0, -0.0, 0.0, -0.0, 0.0, 0.0, 0.0, -4.13, -4.16, -0.0, -0.0, -0.0, -0.0, 0.0, 0.0, -0.0, 0.0, 4.15, 4.21, -0.0, -0.03, -0.02, -0.0, -0.0, -0.02, -0.02, -0.01, -3.82, -3.87, -0.06, -0.04], "structure": {"cell_A": [[6.223, 0.0, 0.0], [0.0, 9.93, 0.0], [0.0, 0.0, 57.6]], "symbols": "Cd S Cu S Cu S Si S S Si S Cu S Cu S Cd Cd S Cu S Cu S Si S S Si S Cu S Cu S Cd Cd S Cu S Cu S Si S S Si S Cu S Cu S Cd Cd S Cu S Cu S Si S S Si S Cu S Cu S Cd Cd S Cu S Cu S Si S S Si S Cu S Cu S Cd F F Rb F F Rb Mn Mn Rb F F F Rb F F F Mn Mn F F F Rb F F F Rb Mn Mn Rb F F F Rb F F F Mn Mn F F F Rb F F F Rb Mn Mn Rb F F F Rb F F F Mn Mn F F F Rb F F F Rb Mn Mn Rb F F F Rb F F F Mn Mn F F", "substrate_atoms": 80, "positions_from_the_learned_potential_A": [[5.97, 6.71, 7.77], [3.62, 6.31, 7.14], [3.0, 8.23, 8.1], [0.9, 8.89, 7.63], [5.93, 3.0, 8.94], [3.85, 3.04, 8.25], [3.15, 4.96, 8.73], [0.99, 4.84, 8.85], [4.17, 9.62, 9.36], [0.08, 9.47, 9.51], [0.94, 1.44, 9.9], [3.24, 1.72, 9.97], [3.93, 5.66, 10.64], [6.22, 5.88, 10.65], [0.59, 8.07, 11.08], [3.14, 8.04, 11.11], [0.01, 2.33, 12.1], [3.71, 2.28, 12.13], [3.11, 4.46, 12.43], [0.84, 4.69, 12.48], [6.22, 8.81, 13.16], [3.95, 8.9, 13.38], [3.15, 0.93, 13.69], [1.02, 0.81, 13.83], [4.13, 5.45, 14.22], [0.04, 5.33, 14.36], [0.84, 7.29, 14.68], [3.11, 7.38, 14.9], [3.95, 1.57, 15.57], [6.22, 1.8, 15.63], [0.59, 3.99, 15.94], [3.13, 3.95, 16.0], [0.02, 8.1, 16.95], [3.71, 8.05, 17.01], [3.11, 0.32, 17.33], [0.84, 0.55, 17.38], [6.22, 4.67, 18.05], [3.95, 4.76, 18.27], [3.15, 6.72, 18.59], [1.02, 6.6, 18.73], [4.13, 1.3, 19.12], [0.04, 1.18, 19.26], [0.84, 3.14, 19.57], [3.11, 3.23, 19.79], [3.95, 7.35, 20.47], [6.22, 7.58, 20.52], [0.59, 9.78, 20.84], [3.13, 9.73, 20.89], [0.02, 3.95, 21.85], [3.71, 3.91, 21.91], [3.11, 6.1, 22.22], [0.84, 6.33, 22.28], [6.22, 0.52, 22.95], [3.95, 0.61, 23.17], [3.15, 2.57, 23.48], [1.02, 2.45, 23.63], [4.13, 7.09, 24.01], [0.04, 6.97, 24.16], [0.84, 8.93, 24.47], [3.11, 9.02, 24.69], [3.95, 3.21, 25.36], [6.22, 3.44, 25.42], [0.61, 5.62, 25.73], [3.15, 5.59, 25.81], [0.05, 9.83, 26.77], [3.74, 9.71, 26.77], [3.11, 1.94, 27.13], [0.85, 2.26, 27.2], [0.18, 6.13, 27.94], [4.07, 6.46, 28.02], [3.18, 8.37, 28.38], [1.06, 8.19, 28.41], [4.13, 3.07, 28.81], [0.03, 2.89, 29.11], [0.75, 4.8, 29.68], [2.82, 4.9, 28.97], [3.92, 8.98, 30.27], [6.12, 9.36, 29.93], [0.48, 1.49, 30.65], [2.91, 1.33, 30.14], [2.09, 1.62, 50.29], [5.47, 1.62, 50.29], [0.67, 8.86, 50.46], [5.2, 6.59, 50.29], [2.36, 6.59, 50.29], [3.78, 3.89, 50.46], [0.67, 2.16, 49.13], [3.78, 7.13, 49.13], [0.68, 5.64, 48.19], [5.4, 3.18, 48.08], [2.17, 3.18, 48.08], [0.67, 0.55, 47.97], [3.78, 0.67, 48.19], [2.28, 8.14, 48.07], [5.28, 8.14, 48.08], [3.78, 5.51, 47.97], [0.67, 8.88, 46.86], [3.78, 3.92, 46.86], [2.22, 4.76, 45.72], [5.35, 4.76, 45.72], [0.67, 7.23, 45.79], [0.67, 2.28, 45.7], [5.33, 9.72, 45.72], [2.24, 9.72, 45.72], [3.78, 2.26, 45.79], [3.78, 7.24, 45.7], [0.67, 5.58, 44.62], [3.78, 0.61, 44.62], [0.67, 8.89, 43.41], [5.34, 6.4, 43.41], [2.23, 6.4, 43.41], [0.67, 3.92, 43.41], [3.78, 3.92, 43.41], [2.23, 1.44, 43.41], [5.34, 1.44, 43.41], [3.78, 8.89, 43.41], [0.67, 2.27, 42.2], [3.78, 7.23, 42.2], [2.23, 8.06, 40.98], [5.34, 8.06, 40.98], [0.67, 0.61, 40.98], [0.67, 5.58, 40.98], [5.34, 3.1, 40.98], [2.23, 3.1, 40.98], [3.78, 5.58, 40.98], [3.78, 0.61, 40.98], [0.67, 8.89, 39.77], [3.78, 3.92, 39.77], [0.67, 2.27, 38.56], [5.34, 9.71, 38.56], [2.23, 9.71, 38.56], [0.67, 7.23, 38.56], [3.78, 7.23, 38.56], [2.23, 4.75, 38.56], [5.34, 4.75, 38.56], [3.78, 2.27, 38.56], [0.67, 5.59, 37.42], [3.78, 0.61, 37.44], [2.24, 1.46, 36.22], [5.35, 1.46, 36.21], [0.66, 3.98, 36.28], [0.69, 8.91, 36.34], [5.32, 6.41, 36.17], [2.24, 6.4, 36.17], [3.78, 8.93, 36.26], [3.8, 3.97, 36.36], [0.67, 2.32, 35.14], [3.78, 7.25, 35.09], [0.66, 5.67, 33.61], [5.4, 3.24, 34.03], [2.15, 3.26, 34.07], [0.69, 0.67, 33.91], [3.83, 0.62, 33.9], [2.27, 8.15, 34.0], [5.32, 8.15, 34.02], [3.79, 5.64, 33.72], [0.68, 8.9, 33.08], [3.77, 3.85, 33.14], [0.64, 7.95, 31.53], [3.72, 2.51, 31.88]], "relaxed_positions_A": [[5.97, 6.71, 7.77], [3.62, 6.31, 7.14], [3.0, 8.23, 8.1], [0.9, 8.89, 7.63], [5.93, 3.0, 8.94], [3.85, 3.04, 8.25], [3.15, 4.96, 8.73], [0.99, 4.84, 8.85], [4.17, 9.62, 9.36], [0.08, 9.47, 9.51], [0.94, 1.44, 9.9], [3.24, 1.72, 9.97], [3.93, 5.66, 10.64], [6.22, 5.88, 10.65], [0.59, 8.07, 11.08], [3.14, 8.04, 11.11], [0.01, 2.33, 12.1], [3.71, 2.28, 12.13], [3.11, 4.46, 12.43], [0.84, 4.69, 12.48], [6.22, 8.81, 13.16], [3.95, 8.9, 13.38], [3.15, 0.93, 13.69], [1.02, 0.81, 13.83], [4.13, 5.45, 14.22], [0.04, 5.33, 14.36], [0.84, 7.29, 14.68], [3.11, 7.38, 14.9], [3.95, 1.57, 15.57], [6.22, 1.8, 15.63], [0.59, 3.99, 15.94], [3.13, 3.95, 16.0], [0.02, 8.1, 16.95], [3.71, 8.05, 17.01], [3.11, 0.32, 17.33], [0.84, 0.55, 17.38], [6.22, 4.67, 18.05], [3.95, 4.76, 18.27], [3.15, 6.72, 18.59], [1.02, 6.6, 18.73], [4.13, 1.3, 19.12], [0.04, 1.18, 19.26], [0.84, 3.14, 19.57], [3.11, 3.23, 19.79], [3.95, 7.35, 20.47], [6.22, 7.58, 20.52], [0.59, 9.78, 20.84], [3.13, 9.73, 20.89], [0.02, 3.95, 21.85], [3.71, 3.91, 21.91], [3.11, 6.1, 22.22], [0.84, 6.33, 22.28], [6.22, 0.52, 22.95], [3.95, 0.61, 23.17], [3.15, 2.57, 23.48], [1.02, 2.45, 23.63], [4.13, 7.09, 24.01], [0.04, 6.97, 24.16], [0.84, 8.93, 24.47], [3.11, 9.02, 24.69], [3.95, 3.21, 25.36], [6.22, 3.44, 25.42], [0.59, 5.63, 25.75], [3.12, 5.58, 25.76], [0.02, 9.78, 26.73], [3.7, 9.69, 26.81], [3.08, 1.94, 27.13], [0.83, 2.22, 27.19], [0.09, 6.15, 27.96], [4.01, 6.41, 28.01], [3.15, 8.33, 28.39], [1.01, 8.19, 28.43], [4.13, 3.04, 28.84], [0.02, 2.85, 29.1], [0.72, 4.77, 29.67], [2.81, 4.86, 29.04], [3.88, 8.89, 30.3], [6.06, 9.33, 29.98], [0.49, 1.45, 30.67], [2.91, 1.24, 30.06], [2.1, 1.83, 50.38], [5.48, 1.82, 50.38], [0.68, 9.06, 50.55], [5.22, 6.79, 50.38], [2.38, 6.79, 50.38], [3.79, 4.1, 50.55], [0.68, 2.37, 49.22], [3.8, 7.33, 49.22], [0.69, 5.84, 48.28], [5.41, 3.38, 48.16], [2.18, 3.38, 48.17], [0.68, 0.75, 48.06], [3.79, 0.88, 48.28], [2.3, 8.35, 48.16], [5.29, 8.35, 48.17], [3.79, 5.71, 48.06], [0.68, 9.09, 46.95], [3.8, 4.12, 46.95], [2.23, 4.96, 45.81], [5.37, 4.96, 45.81], [0.68, 7.43, 45.88], [0.68, 2.48, 45.79], [5.34, 9.92, 45.81], [2.26, 9.92, 45.81], [3.8, 2.46, 45.88], [3.8, 7.45, 45.79], [0.69, 5.78, 44.71], [3.8, 0.82, 44.71], [0.69, 9.09, 43.5], [5.35, 6.61, 43.5], [2.24, 6.61, 43.5], [0.69, 4.13, 43.5], [3.8, 4.13, 43.5], [2.24, 1.64, 43.5], [5.35, 1.64, 43.5], [3.8, 9.09, 43.5], [0.69, 2.47, 42.28], [3.8, 7.44, 42.28], [2.24, 8.26, 41.07], [5.35, 8.26, 41.07], [0.69, 0.82, 41.07], [0.69, 5.78, 41.07], [5.35, 3.3, 41.07], [2.24, 3.3, 41.07], [3.8, 5.78, 41.07], [3.8, 0.82, 41.07], [0.69, 9.09, 39.86], [3.8, 4.13, 39.86], [0.69, 2.47, 38.65], [5.35, 9.92, 38.65], [2.24, 9.92, 38.65], [0.69, 7.44, 38.65], [3.8, 7.44, 38.65], [2.24, 4.95, 38.65], [5.35, 4.95, 38.65], [3.8, 2.47, 38.65], [0.68, 5.78, 37.41], [3.8, 0.79, 37.44], [2.25, 1.62, 36.23], [5.36, 1.61, 36.22], [0.67, 4.07, 36.31], [0.69, 9.07, 36.28], [5.34, 6.55, 36.16], [2.25, 6.55, 36.16], [3.79, 9.02, 36.27], [3.8, 4.12, 36.31], [0.69, 2.49, 35.02], [3.8, 7.39, 34.95], [0.67, 5.82, 33.51], [5.33, 3.42, 33.95], [2.24, 3.46, 33.98], [0.73, 0.79, 33.85], [3.82, 0.75, 33.95], [2.22, 8.33, 33.9], [5.38, 8.35, 33.93], [3.81, 5.81, 33.54], [0.69, 9.1, 32.74], [3.78, 4.01, 32.77], [0.6, 7.7, 31.5], [3.69, 2.35, 31.85]], "largest_force_eV_per_A": 0.058}, "notes_on_the_results": {"warnings": ["RbMnF₃'s bare levels, and so the dipole, are those of its partly filled plane, and may be far from a real surface's. So may the line-up, where the crystals hardly bond."]}, "run_times": ["structure search with the learned potential PET-MAD and D3 (160 atoms): 600 s on 16 vCPUs (AMD EPYC).", "r²SCAN+rVV10 potentials and edges of a bulk crystal in our DFT code, 2 runs (10 to 16 atoms): 8 to 14 s each on 16 vCPUs (AMD EPYC, Intel Xeon).", "HSE06 band edges of a bulk crystal in our DFT code, 2 runs (10 to 16 atoms): 15 to 22 s each on 16 vCPUs (AMD EPYC).", "r²SCAN+rVV10 relaxation of a slab in our DFT code, 6 runs (80 to 160 atoms): 156 to 4,103 s each on 16 vCPUs (Intel Xeon).", "r²SCAN+rVV10 single point of a slab in our DFT code, 5 runs (80 to 160 atoms): 47 to 787 s each on 16 vCPUs (Intel Xeon)."]}